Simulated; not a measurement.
{"material": "Pnma Ni₂Si(101) on P4₂/mnm GeO₂(100)", "family": "metals on semiconductors and insulators", "design": {"substrate": "GeO2", "film": "Ni2Si", "fit": 1}, "method": "One abrupt interface between two stoichiometric slabs in vacuum, at 0 K, with the film strained to the substrate. Indices are on the axes of each space group's standard setting. Each crystal was relaxed beforehand in r²SCAN+rVV10 in VASP. The learned potential PET-MAD ranked its faces and endings, and with D3 chose the arrangement, and but for magnetic metals and some other magnets set the film's thinning and inner displacements and each slab's far face, which DFT holds as they are. r²SCAN+rVV10 in our DFT code (PAW, 480 eV, dipole correction) relaxed up to 6 Å on each side of the interface, and the same atoms of each slab alone, for up to three pairs of endings. The values are those of the pair with the highest work of separation less the cost of its two cuts, which is the potential's less what the bare slabs gain in DFT. Band edges are those of the unstrained bulk crystals in HSE06, plus any spin–orbit shift from r²SCAN in VASP, lined up by the atoms' potentials in each slab's middle, and followed to the interface along any field there.", "check_against_measurements": {"summary": "The barriers were compared with published measurements on 249 pairs, whatever face was measured and with a pair's two barriers related by its measured gap, and were 0.45 eV off for electrons and 0.53 for holes (root mean square), with the largest misses on wide gaps. Their differences between two substrates under one metal beat predicting none, though for electrons only narrowly without the gaps of over 5 eV, but those between two metals on one substrate didn't: they were 0.44 eV off against 0.38, though 70% of those measured at 0.2 eV or more had the right sign. The works were compared with those of 62 pairs, mostly from liquid drops on ceramics or glass and then raised by 28% (the median by which the solid metals' calculated surface energies exceed their liquids' measured surface tensions), and were 0.76 J/m² too high on average, most of all on nitrides, SiC and diamond, and their differences were worse than predicting none (1.04 against 0.54 J/m²). The dipole is unchecked. Where two metals' barriers were calculated to differ by 0.65 eV or more, the measured difference was typically a third of that, so a ranking of metals is the calculation's, and may not hold in real contacts. The 25 electron barriers that were calculated at 0.6 eV or less, with 1.5 eV or more for holes, were 0.5 eV too low on average. About a fifth of the library was added after this comparison: most of its magnets, ordered alloys and semimetals, every crystal of over 24 atoms, and those with Pr, Nd or a noble gas. Eleven electron barriers with those metals, seven of them Cr's, were then 0.77 eV off, or 0.43 without Cr on BN, which was 2.2 eV too low. Three more were stopped unfinished.", "properties": {"electron barrier": {"bar": "missed, with an error in a change of substrate of 0.63 eV, against a bar of 0.40 and 1.31 for predicting no change", "least_change_taken_as_resolved": "0.65 eV"}, "hole barrier": {"bar": "missed, with an error in a change of substrate of 0.80 eV, against a bar of 0.40 and 1.71 for predicting no change", "least_change_taken_as_resolved": "0.8 eV"}}, "failed": {"a barrier's change between two metals on one substrate": "an error of 0.44 eV, against a bar of 0.40 and 0.38 for predicting no change", "work of separation": "an error in a change of 1.04 J/m², against a bar of 0.45 and 0.54 for predicting no change"}}, "known_limit": "Against measurements of liquid metals on crystals with a gap, this method's works of separation did worse than predicting no change. They are those of ideal, clean faces, and can be many times the measured ones, above all on diamond, SiC and nitrides.", "warnings": ["Nothing tests how far the two crystals would react in time, or whether this interface could be grown. Other faces, endings or oxygen contents can give very different values."], "caution": "Some of these results are doubtful; see the notes after them.", "substrate": {"formula": "GeO2", "space_group": "P4_2/mnm", "lattice_lengths_A": [4.4, 4.4, 2.875], "face": "(100)", "cells_in_the_ending": 1, "outer_planes_before_relaxing": "O, Ge at 0.9 Å, O at 1.7 Å, O at 2.2 Å", "on_the_relaxed_bare_face": "each element's outermost atom lies at a depth of 0.0 Å for O and 1.0 Å for Ge", "hse06_gap_eV": 3.75, "r2scan_rvv10_gap_without_spin_orbit_coupling_eV": 2.51, "spin_orbit_coupling_included": true, "bare_ionisation_energy_eV": 9.57, "bare_electron_affinity_eV": 5.82}, "film": {"formula": "Ni2Si", "space_group": "Pnma", "lattice_lengths_A": [4.913, 3.698, 6.996], "face": "(101)", "cells_in_the_ending": 1, "outer_planes_before_relaxing": "NiSi, Ni₂Si at 0.7 Å, Ni at 1.2 Å, NiSi at 2.2 Å", "on_the_relaxed_bare_face": "each element's outermost atom lies at a depth of 0.0 Å for Si and 0.2 Å for Ni", "note": "The lattice lengths are the unstrained crystal's, and the bare levels the strained film's.", "bare_work_function_eV": 5.0}, "fit": "2 cells of Ni₂Si(101) on 5 of GeO₂(100), with [010] along [012], in 63.2 Å² and 192 atoms; the film is strained by +4.0% and −3.8% in the plane and +0.1% along its normal", "values": {"electron_barrier_eV": -0.06, "hole_barrier_eV": 3.81, "work_of_separation_J_per_m2": 1.49, "shortest_distance_across_A": 1.62, "interface_dipole_eV": -0.77}, "standard_errors": {"electron_barrier_eV": 0.2, "hole_barrier_eV": 0.2, "interface_dipole_eV": 0.2}, "definitions": {"electron_barrier_eV": "The substrate's conduction edge less the Fermi level.", "hole_barrier_eV": "The Fermi level less the substrate's valence edge.", "work_of_separation_J_per_m2": "The energy to part the interface into two relaxed slabs, with the film still strained.", "shortest_distance_across_A": "The shortest distance between an atom of the substrate and one of the film.", "interface_dipole_eV": "How far joining raises the film's levels against the substrate's, from where a common vacuum level puts them.", "standard_errors": "Rough allowances for tied endings, a field in a slab, charge in r²SCAN's bands or a semimetal's gap on the k-mesh. They aren't statistical, and leave out the method's own error."}, "search": ["the learned potential PET-MAD, with D3's dispersion, relaxed 48 placings of 3 pairs of endings, and has a work of separation of 1.70 J/m² for this one", "GeO₂ ends, before relaxing and in one cell of its face, in O, Ge at 0.9 Å, O at 1.7 Å, O at 2.2 Å", "Ni₂Si ends, before relaxing and in one cell of its face, in NiSi, Ni₂Si at 0.7 Å, Ni at 1.2 Å, NiSi at 2.2 Å"], "other_endings": ["in the same DFT with Ni₂Si ending in NiSi, Ni₂ at 0.5 Å, NiSi at 1.0 Å, NiSi at 2.1 Å, which ranks 0.41 J/m² behind: electron barrier −0.01 eV, hole barrier 3.76 eV, dipole −0.85 eV and work of separation 1.13 J/m², with a bare work function of 4.96 eV for Ni₂Si and Si–O nearest across (its joined cell's furthest atom, of Ge, moved 1.14 Å; less sure, for charge in r²SCAN's own bands, a negative barrier and the start of a reaction or of mixing)", "in the same DFT with Ni₂Si ending in Ni₂Si, NiSi at 0.8 Å, NiSi at 1.8 Å, Ni₂Si at 2.4 Å, which ranks 0.76 J/m² behind: electron barrier −0.14 eV, hole barrier 3.89 eV, dipole −0.91 eV and work of separation 0.96 J/m², with a bare work function of 4.78 eV for Ni₂Si and Si–O nearest across (its joined cell's furthest atom, of Si, moved 0.58 Å; less sure, for charge in r²SCAN's own bands and a negative barrier)"], "bonding": "shortest distance across 1.62 Å (Si–O, the film's atom first); contacts within 1.17 times their covalent radii and 0.7 Å of both atoms' shortest: Si–O 4.7 per nm² at 1.62–1.85 Å, Ni–O 4.7 per nm² at 1.98–2.09 Å, Ni–Ge 1.6 per nm² at 2.40 Å, Si–Ge 1.6 per nm² at 2.44 Å", "structure": {"cell_A": [[-5.751, 4.4, 0.0], [-2.875, -8.799, 0.0], [0.0, 0.0, 43.2]], "symbols": "O Ge O O Ge O O Ge O O Ge O O Ge O O Ge O O Ge O O Ge O O Ge O O Ge O O Ge O O Ge O O Ge O O Ge O O Ge O O Ge O O Ge O O Ge O O Ge O O Ge O O Ge O O Ge O O Ge O O Ge O O Ge O O Ge O O Ge O O Ge O O Ge O O Ge O O Ge O O Ge O O Ge O O Ge O O Ge O O Ge O O Ge O O Ge O O Ge O O Ge O Si Ni Ni Ni Si Ni Ni Si Ni Ni Ni Si Si Ni Ni Ni Si Ni Ni Si Ni Ni Ni Si Si Ni Ni Ni Si Ni Ni Si Ni Ni Ni Si Si Ni Ni Ni Si Ni Ni Si Ni Ni Ni Si Si Ni Ni Ni Si Ni Ni Si Ni Ni Ni Si Si Ni Ni Ni Si Ni Ni Si Ni Ni Ni Si", "substrate_atoms": 120, "positions_from_the_learned_potential_A": [[-5.75, -2.8, 6.73], [-4.31, -2.27, 7.71], [-5.75, -1.2, 8.48], [-4.31, -3.48, 9.09], [-5.75, -4.4, 9.9], [-4.31, -0.85, 10.75], [-5.75, -3.05, 11.26], [-4.31, -2.2, 12.11], [-5.75, -1.34, 12.96], [-4.31, -3.54, 13.45], [-5.75, -4.4, 14.31], [-4.31, -0.86, 15.16], [-5.75, -3.06, 15.65], [-4.31, -2.2, 16.51], [-5.75, -1.34, 17.36], [-4.31, -3.54, 17.85], [-5.75, -4.4, 18.71], [-4.31, -0.84, 19.6], [-5.77, -3.03, 20.06], [-4.34, -2.2, 20.9], [-5.74, -1.32, 21.82], [-4.34, -3.6, 22.19], [-5.81, -4.38, 23.2], [-3.84, -0.83, 24.29], [-5.75, 1.6, 6.73], [-4.31, 2.12, 7.71], [-5.75, 3.2, 8.48], [-4.31, 0.92, 9.09], [-5.75, 0.0, 9.9], [-7.19, -5.25, 10.75], [-5.75, 1.34, 11.26], [-4.31, 2.2, 12.11], [-5.75, 3.06, 12.96], [-4.31, 0.86, 13.45], [-5.75, -0.0, 14.31], [-7.19, -5.26, 15.16], [-5.75, 1.34, 15.65], [-4.31, 2.2, 16.51], [-5.75, 3.06, 17.36], [-4.31, 0.86, 17.85], [-5.75, -0.0, 18.71], [-7.19, -5.24, 19.6], [-5.71, 1.33, 20.08], [-4.29, 2.21, 20.92], [-5.76, 3.02, 21.77], [-4.26, 0.89, 22.48], [-5.74, -0.05, 23.28], [-7.34, -5.01, 24.14], [-2.88, -2.8, 6.73], [-1.44, -2.27, 7.71], [-2.88, -1.2, 8.48], [-1.44, -3.48, 9.09], [-2.88, -4.4, 9.9], [-1.44, -0.85, 10.75], [-2.88, -3.05, 11.26], [-1.44, -2.2, 12.11], [-2.88, -1.34, 12.96], [-1.44, -3.54, 13.45], [-2.88, -4.4, 14.31], [-1.44, -0.86, 15.16], [-2.88, -3.06, 15.65], [-1.44, -2.2, 16.51], [-2.88, -1.34, 17.36], [-1.44, -3.54, 17.85], [-2.88, -4.4, 18.71], [-1.43, -0.85, 19.6], [-2.88, -3.06, 20.07], [-1.42, -2.23, 20.85], [-2.86, -1.39, 21.79], [-1.37, -3.47, 22.27], [-2.84, -4.26, 22.98], [-1.36, -0.51, 24.06], [-2.88, 1.6, 6.73], [-4.31, -6.67, 7.71], [-5.75, -5.6, 8.48], [-1.44, 0.92, 9.09], [-2.88, 0.0, 9.9], [-4.31, -5.25, 10.75], [-2.88, 1.34, 11.26], [-4.31, -6.6, 12.11], [-5.75, -5.74, 12.96], [-1.44, 0.86, 13.45], [-2.88, -0.0, 14.31], [-4.31, -5.26, 15.16], [-2.88, 1.34, 15.65], [-4.31, -6.6, 16.51], [-5.75, -5.74, 17.36], [-1.44, 0.86, 17.85], [-2.88, -0.0, 18.71], [-4.32, -5.23, 19.6], [-2.88, 1.34, 20.11], [-4.31, -6.55, 20.9], [-5.79, -5.73, 21.83], [-1.42, 0.95, 22.26], [-2.79, -0.07, 23.01], [-4.7, -5.44, 24.27], [-2.88, -7.2, 6.73], [-7.19, -2.27, 7.71], [-2.88, -5.6, 8.48], [-7.19, -3.48, 9.09], [-2.88, -8.8, 9.9], [-7.19, -0.85, 10.75], [-2.88, -7.45, 11.26], [-7.19, -2.2, 12.11], [-2.88, -5.74, 12.96], [-7.19, -3.54, 13.45], [0.0, 0.0, 14.31], [-7.19, -0.86, 15.16], [-2.88, -7.46, 15.65], [-7.19, -2.2, 16.51], [-2.88, -5.74, 17.36], [-7.19, -3.54, 17.85], [0.0, 0.0, 18.71], [-7.19, -0.82, 19.6], [-2.89, -7.42, 20.05], [-7.19, -2.18, 20.9], [-2.85, -5.73, 21.81], [-7.24, -3.53, 22.22], [-5.74, 4.35, 22.98], [-5.69, -2.84, 24.13], [-6.26, -5.51, 36.47], [-3.11, 0.96, 36.16], [-4.79, -3.77, 35.86], [-1.92, -3.32, 35.88], [-2.53, -1.21, 35.77], [-4.44, -6.15, 35.29], [-4.16, 2.47, 34.42], [-3.08, -4.58, 34.41], [-3.63, -2.44, 34.07], [-3.79, 0.09, 33.94], [-5.38, -4.5, 33.54], [-5.15, -6.91, 33.25], [-5.33, 1.06, 32.57], [-2.23, -3.55, 32.31], [-3.82, 2.85, 31.88], [-3.91, -5.58, 31.82], [-4.46, -3.42, 31.65], [-3.47, 0.46, 31.36], [-3.14, -1.91, 30.51], [-5.03, -6.8, 30.21], [-5.58, -4.62, 29.96], [-2.75, -4.31, 29.97], [-4.38, 2.07, 29.58], [-1.3, -2.52, 29.3], [-4.21, -3.19, 28.7], [-4.07, -5.76, 28.34], [-2.75, -1.49, 27.88], [-2.99, 0.96, 27.76], [-6.41, -5.64, 27.64], [-2.49, -3.92, 27.37], [-5.01, -4.04, 26.82], [-1.13, -2.43, 26.29], [-4.64, 1.93, 26.03], [-4.92, -6.44, 26.03], [-3.33, -2.48, 25.63], [-3.42, -4.76, 25.25], [-3.38, -7.71, 36.47], [-5.98, 3.16, 36.16], [-7.67, -1.57, 35.86], [-4.79, -1.12, 35.88], [-5.41, 0.99, 35.77], [-7.31, -3.95, 35.29], [-1.28, 0.27, 34.42], [-5.95, -2.38, 34.41], [-6.51, -0.24, 34.07], [-0.91, -2.11, 33.94], [-2.5, -6.7, 33.54], [-8.03, -4.71, 33.25], [-2.45, -1.14, 32.57], [-5.1, -1.35, 32.31], [-0.95, 0.65, 31.88], [-6.79, -3.38, 31.82], [-7.33, -1.22, 31.65], [-0.59, -1.74, 31.36], [-6.0, 0.3, 30.52], [-7.92, -4.63, 30.17], [-2.67, -6.85, 30.04], [-5.7, -2.06, 29.95], [-1.56, -0.09, 29.58], [-4.15, -0.31, 29.29], [-7.19, -1.1, 28.54], [-7.04, -3.44, 28.25], [-5.7, 0.67, 27.91], [-5.82, 3.24, 27.92], [-3.56, -7.83, 27.5], [-5.22, -1.63, 27.36], [-2.33, -6.23, 26.5], [-4.02, -0.21, 25.95], [-1.66, -0.3, 25.98], [-7.57, -4.34, 26.03], [-6.38, -0.11, 25.57], [-6.23, -2.55, 25.61]], "relaxed_positions_A": [[-5.75, -2.8, 6.73], [-4.31, -2.27, 7.71], [-5.75, -1.2, 8.48], [-4.31, -3.48, 9.09], [-5.75, -4.4, 9.9], [-4.31, -0.85, 10.75], [-5.75, -3.05, 11.26], [-4.31, -2.2, 12.11], [-5.75, -1.34, 12.96], [-4.31, -3.54, 13.45], [-5.75, -4.4, 14.31], [-4.31, -0.86, 15.16], [-5.75, -3.06, 15.65], [-4.31, -2.2, 16.51], [-5.75, -1.34, 17.36], [-4.31, -3.54, 17.85], [-5.75, -4.4, 18.71], [-4.31, -0.85, 19.57], [-5.76, -3.04, 20.03], [-4.34, -2.22, 20.91], [-5.73, -1.33, 21.8], [-4.31, -3.6, 22.2], [-5.8, -4.37, 23.21], [-3.94, -0.78, 24.16], [-5.75, 1.6, 6.73], [-4.31, 2.12, 7.71], [-5.75, 3.2, 8.48], [-4.31, 0.92, 9.09], [-5.75, 0.0, 9.9], [-7.19, -5.25, 10.75], [-5.75, 1.34, 11.26], [-4.31, 2.2, 12.11], [-5.75, 3.06, 12.96], [-4.31, 0.86, 13.45], [-5.75, 0.0, 14.31], [-7.19, -5.26, 15.16], [-5.75, 1.34, 15.65], [-4.31, 2.2, 16.51], [-5.75, 3.06, 17.36], [-4.31, 0.86, 17.85], [-5.75, 0.0, 18.71], [-7.18, -5.26, 19.57], [-5.71, 1.33, 20.05], [-4.29, 2.19, 20.94], [-5.76, 3.04, 21.74], [-4.28, 0.92, 22.42], [-5.69, -0.11, 23.35], [-7.34, -5.01, 24.13], [-2.88, -2.8, 6.73], [-1.44, -2.27, 7.71], [-2.88, -1.2, 8.48], [-1.44, -3.48, 9.09], [-2.88, -4.4, 9.9], [-1.44, -0.85, 10.75], [-2.88, -3.05, 11.26], [-1.44, -2.2, 12.11], [-2.88, -1.34, 12.96], [-1.44, -3.54, 13.45], [-2.88, -4.4, 14.31], [-1.44, -0.86, 15.16], [-2.88, -3.06, 15.65], [-1.44, -2.2, 16.51], [-2.88, -1.34, 17.36], [-1.44, -3.54, 17.85], [-2.88, -4.4, 18.71], [-1.43, -0.86, 19.56], [-2.89, -3.05, 20.03], [-1.43, -2.24, 20.85], [-2.86, -1.35, 21.73], [-1.39, -3.46, 22.24], [-2.8, -4.29, 22.99], [-1.39, -0.55, 24.03], [-2.88, 1.6, 6.73], [-4.31, -6.67, 7.71], [-5.75, -5.6, 8.48], [-1.44, 0.92, 9.09], [-2.88, 0.0, 9.9], [-4.31, -5.25, 10.75], [-2.88, 1.34, 11.26], [-4.31, -6.6, 12.11], [-5.75, -5.74, 12.96], [-1.44, 0.86, 13.45], [-2.88, 0.0, 14.31], [-4.31, -5.26, 15.16], [-2.88, 1.34, 15.65], [-4.31, -6.6, 16.51], [-5.75, -5.74, 17.36], [-1.44, 0.86, 17.85], [-2.88, 0.0, 18.71], [-4.32, -5.24, 19.56], [-2.87, 1.34, 20.08], [-4.31, -6.54, 20.9], [-5.77, -5.72, 21.8], [-1.41, 0.96, 22.24], [-2.79, -0.04, 22.97], [-4.7, -5.44, 24.25], [-2.88, -7.2, 6.73], [-7.19, -2.27, 7.71], [-2.88, -5.6, 8.48], [-7.19, -3.48, 9.09], [-2.88, -8.8, 9.9], [-7.19, -0.85, 10.75], [-2.88, -7.45, 11.26], [-7.19, -2.2, 12.11], [-2.88, -5.74, 12.96], [-7.19, -3.54, 13.45], [0.0, 0.0, 14.31], [-7.19, -0.86, 15.16], [-2.88, -7.46, 15.65], [-7.19, -2.2, 16.51], [-2.88, -5.74, 17.36], [-7.19, -3.54, 17.85], [0.0, 0.0, 18.71], [-7.18, -0.84, 19.57], [-2.89, -7.43, 20.02], [-7.18, -2.19, 20.91], [-2.85, -5.72, 21.76], [-7.24, -3.53, 22.2], [-5.74, 4.34, 22.99], [-5.7, -2.82, 24.12], [-6.26, -5.5, 36.57], [-3.11, 0.97, 36.27], [-4.8, -3.76, 35.96], [-1.92, -3.31, 35.98], [-2.54, -1.19, 35.87], [-4.44, -6.14, 35.39], [-4.16, 2.48, 34.52], [-3.08, -4.57, 34.51], [-3.64, -2.43, 34.17], [-3.79, 0.1, 34.04], [-5.38, -4.49, 33.64], [-5.16, -6.89, 33.35], [-5.33, 1.07, 32.67], [-2.23, -3.54, 32.41], [-3.83, 2.86, 31.98], [-3.92, -5.57, 31.92], [-4.46, -3.41, 31.75], [-3.47, 0.47, 31.47], [-3.15, -1.9, 30.6], [-5.03, -6.79, 30.35], [-5.59, -4.62, 30.06], [-2.75, -4.3, 30.03], [-4.37, 2.1, 29.62], [-1.28, -2.48, 29.43], [-4.27, -3.24, 28.76], [-4.13, -5.85, 28.42], [-2.78, -1.55, 27.99], [-3.05, 0.9, 27.78], [-6.44, -5.71, 27.61], [-2.55, -3.98, 27.46], [-5.05, -4.11, 26.87], [-1.18, -2.5, 26.35], [-4.7, 1.85, 26.07], [-4.9, -6.5, 26.04], [-3.43, -2.52, 25.81], [-3.45, -4.77, 25.3], [-3.39, -7.7, 36.57], [-5.99, 3.17, 36.27], [-7.67, -1.56, 35.96], [-4.8, -1.11, 35.98], [-5.41, 1.01, 35.87], [-7.31, -3.94, 35.39], [-1.29, 0.28, 34.52], [-5.96, -2.37, 34.51], [-6.51, -0.23, 34.17], [-0.92, -2.1, 34.04], [-2.5, -6.69, 33.64], [-8.03, -4.69, 33.35], [-2.46, -1.13, 32.67], [-5.11, -1.34, 32.41], [-0.95, 0.66, 31.98], [-6.79, -3.37, 31.92], [-7.34, -1.21, 31.75], [-0.6, -1.73, 31.47], [-6.0, 0.32, 30.63], [-7.93, -4.62, 30.29], [-2.67, -6.84, 30.14], [-5.71, -2.04, 30.01], [-1.54, -0.03, 29.61], [-4.15, -0.3, 29.38], [-7.27, -1.2, 28.58], [-7.09, -3.52, 28.34], [-5.81, 0.62, 28.04], [-5.86, 3.2, 27.93], [-3.59, -7.88, 27.47], [-5.25, -1.65, 27.43], [-2.34, -6.27, 26.52], [-4.01, -0.26, 25.94], [-1.7, -0.39, 25.98], [-7.59, -4.37, 26.06], [-6.35, -0.16, 25.66], [-6.21, -2.61, 25.64]], "largest_force_eV_per_A": 0.057}, "notes_on_the_results": {"warnings": ["The Fermi level has reached r²SCAN's own conduction band, whose carriers hold it back, so the barriers are less sure. The edges are read just behind the relaxed atoms.", "A negative barrier's size isn't reliable, since the edges were corrected after the charge had settled, and the k-mesh misses the band's extremum. It means that there is little or no barrier, and that the other is about the gap.", "The joined cell has rearranged, moving an atom of O in GeO₂ by 2.5 Å, and another search could end elsewhere.", "The crystals have begun to react or mix, and the values include that. These atoms have lost at least half of their shortest bonds to their own crystal, and are bonded to the other: 2 O of GeO₂ (from Ge to Si)."]}, "run_times": ["structure search with the learned potential PET-MAD and D3 (192 atoms): 869 s on 16 vCPUs (AMD EPYC).", "r²SCAN+rVV10 potentials and edges of a bulk crystal in our DFT code (6 atoms): 4 s on 16 vCPUs (AMD EPYC).", "HSE06 band edges of a bulk crystal in our DFT code (6 atoms): 5 s on 16 vCPUs (AMD EPYC).", "r²SCAN+rVV10 relaxation of a slab in our DFT code, 7 runs (72 to 192 atoms): 69 to 681 s each on 16 vCPUs (AMD EPYC, Intel Xeon).", "r²SCAN+rVV10 single point of a slab in our DFT code, 3 runs (192 atoms): 287 to 364 s each on 60 vCPUs (Intel Xeon).", "r²SCAN+rVV10 single point of a slab in our DFT code, 4 runs (72 to 120 atoms): 119 to 156 s each on 16 vCPUs (AMD EPYC, Intel Xeon)."]}